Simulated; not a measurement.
{"formula": "HfRuSi2", "space_group": "Immm", "property": "Bader charges", "method": {"name": "r²SCAN, with Bader's analysis of the density", "program": "our DFT code", "known_error": "In our tests on over 100 crystals, our DFT code's and VASP's mean charges of an element differed by 0.01 e in the median, and by about 0.3 e at most, in perchlorates, where our DFT code's match a calculation with all the electrons."}, "notes": ["Sites are numbered by element in the order of the structure's list, and are given only where an element's atoms differ by 0.05 e or more.", "A Bader charge is not an oxidation state: in a salt it's usually smaller, and in an alloy it also counts how the atoms share the space.", "Our own script averages the atoms' charges, and gives any maximum of the density on a bond between two like atoms of a non-metal or metalloid to those atoms.", "Electrons between the atoms, as in an electride, count as an atom's unless the density has a maximum there.", "The values leave out spin–orbit coupling."], "structure": {"cell": {"a": 5.376, "b": 7.769, "c": 17.282}, "sites": [["Hf", "4i", 0, 0, 0.1393], ["Hf", "8l", 0, 0.2584, 0.4054], ["Ru", "4g", 0, 0.2549, 0], ["Ru", "8k", 0.25, 0.25, 0.25], ["Si", "4e", 0.2684, 0, 0], ["Si", "4f", 0.277, 0.5, 0], ["Si", "4i", 0, 0, 0.2986], ["Si", "4j", 0.5, 0, 0.2072], ["Si", "8l", 0, 0.3512, 0.138]], "relaxed_in": "r²SCAN", "starting_structure": "a guess, made by putting other elements into another crystal's structure, and relaxing or resizing it with learned potentials"}, "values": {"mean_charges_e": {"Hf": 1.59, "Ru": -1.02, "Si": -0.29}, "charges_of_unlike_sites_e": {"Hf1": 1.64, "Hf2": 1.56, "Ru1": -1.12, "Ru2": -0.97, "Si1": -0.87, "Si2": -0.27, "Si3": -0.13, "Si4": -0.21, "Si5": -0.12}, "mean_basin_volumes_Å3": {"Hf": 13.3, "Ru": 17.0, "Si": 14.9}}, "ground_state": {"method": "r²SCAN", "program": "our DFT code", "energy_above_hull_meV_per_atom": 31, "magnetic_order": "none"}, "run_times": {"this_property": ["Our DFT code, r²SCAN single point with Bader charges (24 atoms, 243 k-points): 46 s on 16 vCPUs (Intel Xeon)."]}}